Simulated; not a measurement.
{"series": "Ordered monolayers: R = octadecyl; bare Ru(0001); 3.97 molecules per nm²", "what_changes": "the head", "about": "These values are gathered from the members' own records, and the series may have further members that aren't given here. A pair of members is compared in the methods that have both. The methods disagree on it if two put it in opposite orders, each by more than any stated margin, and it's otherwise too close to tell if one is within that margin. Signs are counted likewise. A percentage is null where the mean size is within the margin. Agreement between methods doesn't show that they're right.", "quantities": [{"quantity": "the energy of the equation, per molecule, in eV", "methods_and_checks": ["Plane-wave PAW DFT in VASP 6.6.1, at 0 K with no vibrations. rev-vdW-DF2 relaxed the structures, and r²SCAN+rVV10, optB88-vdW and BEEF-vdW are single points on those. These calculations missed our marks against measured monolayers, as their changes of work function are off by 69 to 87%, mostly too negative, and their energies are unchecked. A second, harder search of 55 random layers found a packing over 0.1 eV lower for 3 of them, by up to 0.3 eV (16%). It moved their changes of work function, which depend strongly on the packing, by about 0.14 eV (12%) on average, and by up to 1.6 eV."], "members": [{"member": "R–COOH → RCOO* + ½ H₂", "rev-vdW-DF2": -2.77, "r²SCAN+rVV10": -2.93, "optB88-vdW": -3.48, "BEEF-vdW": -2.22}, {"member": "R–C≡CH → RCC* + ½ H₂", "rev-vdW-DF2": -4.08, "r²SCAN+rVV10": -4.31, "optB88-vdW": -4.49, "BEEF-vdW": -3.22}, {"member": "R–NH₂ → RNH₂*", "rev-vdW-DF2": -2.6, "r²SCAN+rVV10": -2.73, "optB88-vdW": -3.21, "BEEF-vdW": -1.86}, {"member": "R–OH → RO* + ½ H₂", "rev-vdW-DF2": -2.28, "r²SCAN+rVV10": -2.36, "optB88-vdW": -2.91, "BEEF-vdW": -1.71}, {"member": "R–PO(OH)₂ → RPO₃* + H₂", "rev-vdW-DF2": -3.39, "r²SCAN+rVV10": -3.64, "optB88-vdW": -4.1, "BEEF-vdW": -2.6}, {"member": "R–PO(OH)₂ → RPO₃H* + ½ H₂", "rev-vdW-DF2": -3.51, "r²SCAN+rVV10": -3.83, "optB88-vdW": -4.2, "BEEF-vdW": -2.65}, {"member": "R–SH → RS* + ½ H₂", "rev-vdW-DF2": -3.64, "r²SCAN+rVV10": -3.82, "optB88-vdW": -4.19, "BEEF-vdW": -2.88}, {"member": "R–SO₃H → RSO₃* + ½ H₂", "rev-vdW-DF2": -3.25, "r²SCAN+rVV10": -3.59, "optB88-vdW": -3.94, "BEEF-vdW": -2.52}], "agreement": {"margin": 0.1, "all methods": {"on_each_member's_sign": {"agree": 8, "disagree": 0}, "on_each_pair's_order": {"agree": 24, "disagree": 0, "too_close_to_tell": 4}}, "r²SCAN+rVV10 against rev-vdW-DF2": {"on_each_member's_sign": {"agree": 8, "disagree": 0}, "on_each_pair's_order": {"agree": 26, "disagree": 0, "too_close_to_tell": 2}, "mean_difference": -0.211, "mean_absolute_difference_as_percent_of_the_mean_size": 6.6, "mean_absolute_difference_in_changes_between_members_as_percent_of_their_mean_size": 15.3}, "optB88-vdW against rev-vdW-DF2": {"on_each_member's_sign": {"agree": 8, "disagree": 0}, "on_each_pair's_order": {"agree": 25, "disagree": 0, "too_close_to_tell": 3}, "mean_difference": -0.625, "mean_absolute_difference_as_percent_of_the_mean_size": 19.6, "mean_absolute_difference_in_changes_between_members_as_percent_of_their_mean_size": 15.9}, "BEEF-vdW against rev-vdW-DF2": {"on_each_member's_sign": {"agree": 8, "disagree": 0}, "on_each_pair's_order": {"agree": 26, "disagree": 0, "too_close_to_tell": 2}, "mean_difference": 0.732, "mean_absolute_difference_as_percent_of_the_mean_size": 23.0, "mean_absolute_difference_in_changes_between_members_as_percent_of_their_mean_size": 18.9}}}, {"quantity": "the change of work function, in eV", "methods_and_checks": ["Plane-wave PAW DFT in VASP 6.6.1, at 0 K with no vibrations. rev-vdW-DF2 relaxed the structures, and r²SCAN+rVV10, optB88-vdW and BEEF-vdW are single points on those. These calculations missed our marks against measured monolayers, as their changes of work function are off by 69 to 87%, mostly too negative, and their energies are unchecked. A second, harder search of 55 random layers found a packing over 0.1 eV lower for 3 of them, by up to 0.3 eV (16%). It moved their changes of work function, which depend strongly on the packing, by about 0.14 eV (12%) on average, and by up to 1.6 eV."], "members": [{"member": "R–COOH → RCOO* + ½ H₂", "rev-vdW-DF2": -1.71, "r²SCAN+rVV10": -1.73, "optB88-vdW": -1.65, "BEEF-vdW": -1.53}, {"member": "R–C≡CH → RCC* + ½ H₂", "rev-vdW-DF2": -1.28, "r²SCAN+rVV10": -1.29, "optB88-vdW": -1.24, "BEEF-vdW": -1.12}, {"member": "R–NH₂ → RNH₂*", "rev-vdW-DF2": -2.77, "r²SCAN+rVV10": -2.83, "optB88-vdW": -2.76, "BEEF-vdW": -2.69}, {"member": "R–OH → RO* + ½ H₂", "rev-vdW-DF2": -1.95, "r²SCAN+rVV10": -1.91, "optB88-vdW": -1.91, "BEEF-vdW": -1.78}, {"member": "R–PO(OH)₂ → RPO₃* + H₂", "rev-vdW-DF2": -1.15, "r²SCAN+rVV10": -1.03, "optB88-vdW": -1.08, "BEEF-vdW": -0.9}, {"member": "R–PO(OH)₂ → RPO₃H* + ½ H₂", "rev-vdW-DF2": -2.56, "r²SCAN+rVV10": -2.54, "optB88-vdW": -2.52, "BEEF-vdW": -2.35}, {"member": "R–SH → RS* + ½ H₂", "rev-vdW-DF2": -1.54, "r²SCAN+rVV10": -1.53, "optB88-vdW": -1.49, "BEEF-vdW": -1.36}, {"member": "R–SO₃H → RSO₃* + ½ H₂", "rev-vdW-DF2": -2.9, "r²SCAN+rVV10": -2.9, "optB88-vdW": -2.85, "BEEF-vdW": -2.68}], "agreement": {"margin": 0.3, "all methods": {"on_each_member's_sign": {"agree": 8, "disagree": 0}, "on_each_pair's_order": {"agree": 22, "disagree": 0, "too_close_to_tell": 6}}, "r²SCAN+rVV10 against rev-vdW-DF2": {"on_each_member's_sign": {"agree": 8, "disagree": 0}, "on_each_pair's_order": {"agree": 22, "disagree": 0, "too_close_to_tell": 6}, "mean_difference": 0.0125, "mean_absolute_difference_as_percent_of_the_mean_size": 1.8, "mean_absolute_difference_in_changes_between_members_as_percent_of_their_mean_size": 7.2}, "optB88-vdW against rev-vdW-DF2": {"on_each_member's_sign": {"agree": 8, "disagree": 0}, "on_each_pair's_order": {"agree": 22, "disagree": 0, "too_close_to_tell": 6}, "mean_difference": 0.045, "mean_absolute_difference_as_percent_of_the_mean_size": 2.3, "mean_absolute_difference_in_changes_between_members_as_percent_of_their_mean_size": 2.4}, "BEEF-vdW against rev-vdW-DF2": {"on_each_member's_sign": {"agree": 8, "disagree": 0}, "on_each_pair's_order": {"agree": 22, "disagree": 0, "too_close_to_tell": 6}, "mean_difference": 0.181, "mean_absolute_difference_as_percent_of_the_mean_size": 9.1, "mean_absolute_difference_in_changes_between_members_as_percent_of_their_mean_size": 7.0}}}]}